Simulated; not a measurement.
{"series": "Local modes of N_O–v_La in rhombohedral LaAlO₃, by charge", "what_changes": "the charge", "about": "These values are gathered from the members' own records, and the series may have further members that aren't given here. A pair of members is compared in the methods that have both. The methods disagree on it if two put it in opposite orders, each by more than any stated margin, and it's otherwise too close to tell if one is within that margin. Signs are counted likewise. A percentage is null where the mean size is within the margin. Agreement between methods doesn't show that they're right.", "quantities": [{"quantity": "the harmonic wavenumber of the highest local vibrational mode of the defect's light atoms and their neighbours, in cm⁻¹", "methods_and_checks": ["Plane-wave PAW DFT in VASP, by finite displacements, in cells of 64 to 224 sites. Each method relaxes the defect itself, on one fixed lattice. A mode counts as local only outside the host's phonon bands, so a defect with none may still vibrate faster than one whose mode lies in a gap between them. Another method's value is for the mode that is highest in r²SCAN, though it may not be that method's own highest. It's r²SCAN's value times their ratio, which may be from a smaller cell or fewer k-points. A small v is a vacancy. For modes of heavier atoms, r²SCAN passed a check against 45 measured lines in semiconductors, with none in an oxide. It found no mode for one. Its harmonic values of the rest were 2.0% off on average and 9% at worst, and its changes between defects in one host were 8% off, with the right sign in 269 of the 270 that were over 3%. HSE06 was about 2% off, and PBEsol and RPBE 3 to 4% too low."], "members": [{"member": "+1", "note": "In r²SCAN it lies 36% above the host's phonon bands. The light atom with the largest share is N (60%), which is nearest to O at 1.37 Å and O at 1.40 Å.", "r²SCAN": 1045.0, "HSE06": 1124.0, "PBEsol": 1041.0, "RPBE": 1012.0}, {"member": "+2", "note": "In r²SCAN it lies 56% above the host's phonon bands. The light atom with the largest share is N (56%), which is nearest to O at 1.29 Å and O at 1.29 Å. Its form may be metastable in r²SCAN.", "r²SCAN": 1195.0, "HSE06": 1342.0, "PBEsol": 1161.0, "RPBE": 1130.0}], "agreement": {"margin": 10.0, "all methods": {"on_each_member's_sign": {"agree": 2, "disagree": 0}, "on_each_pair's_order": {"agree": 1, "disagree": 0}}, "HSE06 against r²SCAN": {"on_each_member's_sign": {"agree": 2, "disagree": 0}, "on_each_pair's_order": {"agree": 1, "disagree": 0}, "mean_difference": 113.0, "mean_absolute_difference_as_percent_of_the_mean_size": 10.1, "mean_absolute_difference_in_changes_between_members_as_percent_of_their_mean_size": 45.3}, "PBEsol against r²SCAN": {"on_each_member's_sign": {"agree": 2, "disagree": 0}, "on_each_pair's_order": {"agree": 1, "disagree": 0}, "mean_difference": -19.0, "mean_absolute_difference_as_percent_of_the_mean_size": 1.7, "mean_absolute_difference_in_changes_between_members_as_percent_of_their_mean_size": 20.0}, "RPBE against r²SCAN": {"on_each_member's_sign": {"agree": 2, "disagree": 0}, "on_each_pair's_order": {"agree": 1, "disagree": 0}, "mean_difference": -49.0, "mean_absolute_difference_as_percent_of_the_mean_size": 4.4, "mean_absolute_difference_in_changes_between_members_as_percent_of_their_mean_size": 21.3}}}]}